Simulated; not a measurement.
{"formula": "Rb4IrSbCl12", "space_group": "P4/mmm", "property": "Bader charges", "method": {"name": "r²SCAN+rVV10, with Bader's analysis of the density", "program": "our DFT code", "known_error": "In our tests on over 100 crystals, our DFT code's and VASP's mean charges of an element differed by 0.01 e in the median, and by about 0.3 e at most, in perchlorates, where our DFT code's match a calculation with all the electrons."}, "notes": ["A Bader charge is not an oxidation state: in a salt it's usually smaller, and in an alloy it also counts how the atoms share the space.", "Our own script averages the atoms' charges, and gives any maximum of the density on a bond between two like atoms of a non-metal or metalloid to those atoms.", "Electrons between the atoms, as in an electride, count as an atom's unless the density has a maximum there.", "The values leave out spin–orbit coupling.", "The remaining notes are on the crystal's structure and ground state.", "Without a U, r²SCAN+rVV10 can turn an insulating oxide or halide with moments into a metal.", "r²SCAN+rVV10 can give a metal moments that are too large, or that the real one lacks, and can choose the wrong order."], "caution": "The crystal's structure or ground state is in some doubt; see the notes after the results.", "structure": {"cell": {"a": 6.96, "c": 10.012}, "sites": [["Rb", "4i", 0, 0.5, 0.229], ["Ir", "1a", 0, 0, 0], ["Sb", "1d", 0.5, 0.5, 0.5], ["Cl", "2g", 0, 0, 0.2356], ["Cl", "2h", 0.5, 0.5, 0.2572], ["Cl", "4j", 0.2386, 0.2386, 0], ["Cl", "4k", 0.2539, 0.2539, 0.5]], "relaxed_in": "r²SCAN+rVV10", "starting_structure": "a guess, made by putting other elements into another crystal's structure, and relaxing or resizing it with learned potentials"}, "values": {"mean_charges_e": {"Rb": 0.87, "Ir": 1.1, "Sb": 2.21, "Cl": -0.57}, "mean_basin_volumes_Å3": {"Rb": 26.6, "Ir": 14.5, "Sb": 12.9, "Cl": 29.2}}, "ground_state": {"method": "r²SCAN+rVV10", "program": "our DFT code", "energy_above_hull_meV_per_atom": 0, "magnetic_order": "ferromagnetic"}, "notes_on_the_results": {"notes": ["The remaining notes are on the crystal's structure and ground state.", "The ground state's Fermi level lies about 0.5 eV below a gap of about 1.8 eV, with 2 holes between them for every 18 atoms.", "Spin–orbit coupling takes the ground state's density of states at the Fermi level from 0.23 to 0.40 per eV per atom.", "The moments vanish in a run with spin–orbit coupling, so the magnetic order that is given may exist only without it."]}, "run_times": {"this_property": ["Our DFT code, r²SCAN+rVV10 single point with Bader charges (18 atoms, 490 k-points, spin-polarised): 1.7 min on 16 vCPUs (Intel Xeon)."]}}